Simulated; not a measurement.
{"formula": "RbLaNb6Cl18", "space_group": "R3", "property": "orbital make-up of the electronic states", "method": {"name": "r²SCAN+rVV10, with Löwdin's projections of the states", "program": "our DFT code", "known_error": "In our tests on 61 crystals, our DFT code and VASP agreed within 0.05 eV on a centre and 1 point on a share nine times in ten, but another choice of orbitals often changes a share by 10 to 60% of itself, and typically moves a centre by 0.1 eV, or by 0.3 for an early metal's d and 0.7 for a metal's p."}, "notes": ["Our DFT code projects the states on free atoms' orbitals, made orthogonal by Löwdin's method, and our own script averages over energy, so counts and shares are approximate.", "A shell's centre is the mean energy of the middle 80% of its filled states, over all its element's atoms, and its marks are the means around their 10% and 90% points. Its count includes its share of the bonds, so a formally empty shell has one too.", "Energies are from the valence-band top, and states are counted down to −12 eV, or −17 for Rb 4p, La 5d, Nb 4d and Cl 3p. A shell may have gaps between its marks, so its centre is a mean and needn't be a level. Weight in a distant band can pull a mark far out, and the centre too.", "The shares of the highest filled and the lowest empty state are means over any states that are degenerate with them. Those within 0.3 eV can differ, since a flatter band nearby can outweigh that state.", "The rest of the states lies in shells that aren't named, such as most elements' outer s, or in no orbital, as between the atoms. Most metals' empty p shells aren't projected on, so their neighbours' counts and shares take in part of that weight.", "The d shell of La is wide enough to take in part of the neighbours' states, so its weight in the filled states can be too high.", "The f shell of La is empty in the free atom, so its count is mixed in from other states, and its weight in the filled states depends much on the projection.", "These states are calculated without spin–orbit coupling, which would split Rb 4p.", "The remaining notes are on the crystal's structure and ground state.", "The gap of a halide in r²SCAN+rVV10 is typically 25 to 35% too narrow, by our tests."], "values": {"filled_shells": {"Rb 4p": {"electrons_per_atom": 6.0, "centre_eV": -11.2, "lower_mark_eV": -11.2, "upper_mark_eV": -11.2}, "La 5d": {"electrons_per_atom": 1.5, "centre_eV": null, "lower_mark_eV": null, "upper_mark_eV": -3.0}, "La 4f": {"electrons_per_atom": 0.2, "centre_eV": -3.31, "lower_mark_eV": -4.7, "upper_mark_eV": -2.3}, "Nb 4d": {"electrons_per_atom": 3.8, "centre_eV": -3.21, "lower_mark_eV": null, "upper_mark_eV": -0.9}, "Cl 3p": {"electrons_per_atom": 5.3, "centre_eV": -4.36, "lower_mark_eV": -6.0, "upper_mark_eV": -2.9}}, "shares_within_0.3_eV_of_the_valence_band_top_percent": {"Nb 4d": 61, "Cl 3p": 33, "the rest": 5}, "shares_within_0.3_eV_of_the_conduction_band_bottom_percent": {"Nb 4d": 81, "Cl 3p": 15, "the rest": 3}, "shares_of_the_highest_filled_state_percent": {"Nb 4d": 61, "Cl 3p": 34, "the rest": 5}, "shares_of_the_lowest_empty_state_percent": {"Nb 4d": 79, "Cl 3p": 16, "the rest": 5}}, "structure": {"cell": {"a": 9.336, "c": 25.817}, "sites": [["Rb", "3a", 0, 0, -0.0005], ["La", "3a", 0, 0, 0.2756], ["Nb", "9b", 0.0342, 0.1946, 0.8234], ["Nb", "9b", 0.1743, 0.7024, 0.3984], ["Cl", "9b", 0.0371, 0.262, 0.2155], ["Cl", "9b", 0.0418, 0.2295, 0.6684], ["Cl", "9b", 0.0632, 0.2483, 0.4443], ["Cl", "9b", 0.1109, 0.7058, 0.0062], ["Cl", "9b", 0.148, 0.7289, 0.7774], ["Cl", "9b", 0.1442, 0.7075, 0.5531]], "relaxed_in": "r²SCAN+rVV10", "starting_structure": "a guess, made by putting other elements into another crystal's structure, and relaxing or resizing it with learned potentials"}, "ground_state": {"method": "r²SCAN+rVV10", "program": "our DFT code", "energy_above_hull_meV_per_atom": 0, "magnetic_order": "none"}, "notes_on_the_results": {"notes": ["Part of La 5d lies far down, among the s bands, which pull its lower mark down to −16.0 eV, and can pull its centre too, which comes out at −5.81 eV, so neither is given as a value.", "Part of Nb 4d lies far down, among the s bands, which pull its lower mark down to −8.1 eV, so that isn't given as a value.", "The highest energy at which Rb 4p holds most of the states is −11.18 eV, and the next band begins 4.60 eV above that."]}, "run_times": {"this_property": ["Our DFT code, r²SCAN+rVV10 single point with density of states (26 atoms, 4×4×4 k-mesh, 7×7×7 k-mesh for the density of states): 3.9 min on 16 vCPUs (Intel Xeon)."]}}